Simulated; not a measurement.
{"formula": "Ba4US6", "space_group": "R-3c", "property": "effective masses", "method": {"name": "r²SCAN+rVV10 without spin–orbit coupling or phonons, as the bare bands' conductivity masses, averaged over each edge's carriers at 300 K", "program": "The DFT code and BoltzTraP2 26.3.1"}, "notes": ["A carrier's mass is the harmonic mean over directions.", "The distance to the next band is the least at one k-point, among the states within 0.1 eV of the edge.", "The moments are held in their order, which a real crystal may have lost at 300 K. Another order, even of nearly the same energy, can halve or double a heavy mass.", "In reality an actinide's 5f bands are much changed by spin–orbit coupling and by correlation, which are left out, so the figures for any edge that is made of them are only a rough guide.", "Coordinates of k are in the reciprocal axes of the conventional cell.", "The remaining notes are on the crystal's structure and ground state.", "A partly filled 5f shell has several states in r²SCAN, and a calculation can end in one that is up to 0.1 eV per atom above the lowest, with another gap and another ranking of the magnetic orders.", "The ground state's moments on uranium are the spins alone, without the orbital moments that spin–orbit coupling brings. The real moments on uranium, and their order, may be quite different, or they may vanish.", "r²SCAN puts the filled 5f levels of uranium too high and the empty ones too low, so the real gap may be much wider than r²SCAN's.", "With spin–orbit coupling a gap in r²SCAN+rVV10 is usually too narrow, so it needn't be nearer the real one than the gap without.", "r²SCAN+rVV10 can choose the wrong magnetic order, or give one to a crystal that really has none."], "caution": "Some of these results are doubtful; see the notes after them.", "values": {"electron_mass_mₑ": 3.9, "electron_masses_by_direction_mₑ": {"in the ab plane": 3.6, "along c": 4.7}, "electron_density_of_states_mass_mₑ": 6.1, "effective_density_of_conduction_states_at_300_K_per_cm3": 3.8e+20, "conduction_bottom_at": "zone-boundary point k = (0, 0, 1.5)", "distance_to_the_next_conduction_band_of_its_spin_eV": 0.0, "hole_mass_mₑ": 26, "hole_masses_by_direction_mₑ": {"in the ab plane": 22, "along c": 37}, "hole_density_of_states_mass_mₑ": 8.3, "effective_density_of_valence_states_at_300_K_per_cm3": 6e+20, "valence_top_at": "Γ", "distance_to_the_next_valence_band_of_its_spin_eV": 0.19}, "structure": {"cell": {"a": 12.207, "c": 15.185}, "sites": [["Ba", "6a", 0, 0, 0.25], ["Ba", "18e", 0.3715, 0, 0.25], ["U", "6b", 0, 0, 0], ["S", "36f", 0.027, 0.1923, 0.3955]], "relaxed_in": "r²SCAN+rVV10", "starting_structure": "a guess, made by putting other elements into another crystal's structure, and relaxing or resizing it with learned potentials"}, "ground_state": {"method": "r²SCAN+rVV10", "program": "dft", "energy_above_hull_meV_per_atom": 0, "magnetic_order": "antiferromagnetic", "kind_of_order_is_decided_in_this_method": false}, "notes_on_the_results": {"notes": ["Two bands of one spin meet at the conduction bottom, to within 5 meV.", "HSE06 puts the conduction bottom near k = (0.05, 0.1, 1.17), so the electrons' masses may differ from these.", "The gap of these bands, 0.87 eV, is well under HSE06's, 2.68, so their edges may be other states than the real ones, or have other shapes.", "The remaining notes are on the crystal's structure and ground state.", "The magnetic order is undecided, since the lowest states are too close to rank with confidence. The spins lie 7.5 Å or more apart and hardly couple, so they would be paramagnetic at all but the lowest temperatures.", "The gap depends on the order: in r²SCAN+rVV10 and on the same k-points, another state, with a net moment of 2.0 μB per formula unit, has a gap that is 0.11 eV narrower."], "on_the_method": {"known_error": "We have no test on magnets or on bands as narrow as its electrons' and holes', whose masses depend strongly on the functional, and whose real carriers often hop as small polarons."}}, "run_times": {"this_property": ["r²SCAN+rVV10 single point with band energies, 5 runs (22 atoms, 54 k-points, spin-polarised): from 60 s (bands at 20 k-points) to 3.1 min (bands at 320 k-points) on 16 vCPUs (Intel Xeon), summing to 11 min.", "BoltzTraP2, band interpolation and Boltzmann transport (22 atoms, 10 bands, 250 irreducible k-points): 3 s on 4 vCPUs (AMD EPYC).", "Together these used 2.8 vCPU-hours."]}}